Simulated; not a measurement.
{"material": "amorphous Si₆₅Sr₃₅ oxide", "family": "silicate, aluminate and oxynitride glasses", "design": {"Al": 0, "Mg": 0, "Sr": 35, "La": 0, "Y": 0, "Sc": 0, "Ta": 0, "Ti": 0, "nitrogen": 0}, "nominal_atomic_percent": {"Si": 24.53, "Sr": 13.21, "O": 62.26}, "method": "One small cell of this glass, which a learned potential quenched from the melt. r²SCAN in the DFT code relaxed the atoms without spin, in a cell whose volume the potential had set, and HSE06 was run on the result. A gap lies between a cell's highest filled and lowest empty levels at Γ, so tail and defect states count. The formation energy is from the elements' crystals and O₂ and N₂ molecules, with no correction. The quench is many orders of magnitude faster than any real melt's, and the glass has no hydrogen or pores, so a deposited film may be denser or lighter. This composition may crystallise or unmix when it is really melted.", "check_against_measurements": "None of these values has been checked against measurements.", "atoms_in_the_cell": {"O": 51, "Si": 20, "Sr": 11}, "shows_crystalline_order": false, "formation_energy_ev_per_atom": -3.069, "r2scan_gap_ev": 4.322, "hse06_gap_ev": 5.406, "relaxation": {"converged": true, "steps": 7, "energy_change_ev": -0.112, "largest_force_left_ev_per_angstrom": 0.045}, "structure_from_the_learned_potential": {"cubic_cell_side_angstrom": 10.733, "positions_angstrom": {"O": [[2.276, 0.697, 6.582], [8.899, 8.066, 3.434], [1.701, 3.422, 5.907], [9.267, 1.664, 1.063], [7.771, 9.2, 8.209], [9.86, 10.042, 1.904], [0.756, 0.339, 10.731], [5.35, 5.047, 8.945], [0.81, 3.074, 10.662], [7.334, 6.552, 10.056], [2.63, 5.662, 4.666], [4.137, 9.512, 7.047], [6.616, 10.118, 10.381], [0.369, 10.431, 8.07], [6.5, 10.067, 2.359], [10.532, 1.881, 6.744], [1.863, 3.634, 3.018], [7.047, 3.841, 10.685], [5.062, 4.615, 5.241], [0.827, 8.747, 3.231], [8.013, 4.027, 7.503], [3.596, 6.975, 9.177], [5.411, 1.129, 4.011], [1.192, 8.657, 9.811], [2.752, 4.522, 9.609], [7.774, 1.157, 8.636], [3.414, 5.193, 7.183], [7.569, 5.676, 5.386], [6.087, 5.581, 3.124], [7.511, 10.583, 4.909], [4.894, 8.668, 0.783], [9.17, 10.187, 10.168], [9.949, 4.339, 5.841], [9.443, 4.909, 1.77], [5.387, 5.714, 0.705], [1.913, 0.552, 3.456], [4.648, 3.463, 2.171], [4.403, 7.201, 5.852], [9.182, 6.558, 7.17], [10.099, 7.511, 1.215], [2.694, 9.079, 4.895], [1.057, 6.059, 2.398], [0.326, 10.265, 5.387], [0.462, 5.678, 10.489], [5.328, 9.187, 4.576], [4.732, 0.736, 0.963], [4.667, 1.368, 7.284], [3.5, 5.799, 2.321], [7.314, 3.388, 4.13], [2.824, 0.02, 9.023], [0.411, 4.098, 8.257]], "Si": [[1.147, 4.302, 9.742], [4.907, 5.015, 2.073], [0.658, 0.491, 6.683], [6.406, 5.215, 10.203], [6.563, 4.749, 4.489], [3.861, 5.663, 5.726], [0.37, 3.486, 6.688], [6.205, 10.481, 3.994], [10.092, 8.582, 2.528], [4.116, 8.776, 5.561], [5.549, 10.117, 0.946], [7.81, 10.434, 9.26], [3.78, 5.461, 8.736], [8.661, 5.16, 6.585], [1.303, 10.184, 9.42], [9.933, 0.282, 0.634], [3.561, 0.284, 7.551], [2.214, 5.181, 3.166], [10.57, 5.908, 1.312], [1.477, 9.932, 4.178]], "Sr": [[8.517, 8.537, 5.756], [5.603, 8.185, 8.936], [6.639, 2.176, 1.894], [9.629, 7.638, 9.283], [2.734, 7.565, 0.58], [7.152, 7.441, 1.774], [8.986, 3.025, 9.601], [2.597, 1.89, 1.26], [10.05, 3.157, 3.246], [6.928, 1.909, 6.448], [3.379, 2.27, 4.738]]}}, "structure_relaxed_by_dft": {"cubic_cell_side_angstrom": 10.733, "positions_angstrom": {"O": [[2.278, 0.683, 6.578], [8.865, 8.085, 3.444], [1.753, 3.423, 5.956], [9.237, 1.646, 1.033], [7.801, 9.182, 8.212], [9.868, 10.052, 1.933], [0.741, 0.35, 10.719], [5.373, 5.111, 8.926], [0.848, 3.094, 10.659], [7.367, 6.527, 10.084], [2.63, 5.654, 4.663], [4.151, 9.521, 7.026], [6.606, 10.147, 10.36], [0.355, 10.435, 8.082], [6.496, 10.058, 2.351], [10.566, 1.921, 6.805], [1.827, 3.631, 3.031], [7.034, 3.828, 10.683], [5.078, 4.634, 5.226], [0.773, 8.737, 3.312], [8.003, 4.049, 7.488], [3.599, 7.021, 9.128], [5.369, 1.108, 4.006], [1.174, 8.654, 9.836], [2.761, 4.594, 9.613], [7.848, 1.135, 8.635], [3.437, 5.202, 7.172], [7.597, 5.658, 5.336], [6.097, 5.538, 3.084], [7.511, 10.598, 4.893], [4.93, 8.625, 0.754], [9.163, 10.12, 10.199], [9.978, 4.344, 5.841], [9.444, 4.917, 1.751], [5.362, 5.715, 0.681], [1.887, 0.534, 3.446], [4.635, 3.442, 2.135], [4.395, 7.205, 5.829], [9.174, 6.571, 7.152], [10.105, 7.514, 1.246], [2.682, 9.111, 4.899], [1.048, 6.055, 2.424], [0.298, 10.304, 5.412], [0.469, 5.693, 10.508], [5.325, 9.187, 4.567], [4.69, 0.686, 0.964], [4.665, 1.355, 7.352], [3.488, 5.769, 2.307], [7.294, 3.352, 4.117], [2.807, 10.714, 9.017], [0.41, 4.155, 8.267]], "Si": [[1.161, 4.324, 9.745], [4.895, 4.988, 2.046], [0.662, 0.52, 6.713], [6.413, 5.206, 10.207], [6.577, 4.732, 4.463], [3.867, 5.669, 5.709], [0.404, 3.522, 6.706], [6.195, 10.484, 3.987], [10.074, 8.581, 2.553], [4.11, 8.784, 5.551], [5.549, 10.098, 0.933], [7.834, 10.419, 9.259], [3.796, 5.504, 8.718], [8.668, 5.166, 6.561], [1.287, 10.17, 9.427], [9.925, 0.263, 0.63], [3.554, 0.273, 7.557], [2.209, 5.169, 3.165], [10.573, 5.914, 1.323], [1.449, 9.941, 4.205]], "Sr": [[8.595, 8.622, 5.783], [5.662, 8.152, 8.968], [6.615, 2.15, 1.846], [9.639, 7.607, 9.27], [2.756, 7.53, 0.545], [7.139, 7.423, 1.79], [8.997, 3.036, 9.592], [2.606, 1.901, 1.237], [9.975, 3.187, 3.275], [6.89, 1.902, 6.497], [3.359, 2.243, 4.725]]}}, "run_times": ["a learned potential's quench at 7 K/ps in LAMMPS, 4 melts to a run, 4 runs (400 atoms): 4,954 to 5,038 s each on 4 vCPUs (AMD EPYC).", "a learned potential's quench of 6 small cells in LAMMPS (82 atoms): 241 s on 4 vCPUs (AMD EPYC).", "r²SCAN relaxation, 6 runs (80 to 82 atoms): 45 to 57 s each on 16 vCPUs (AMD EPYC).", "r²SCAN single point, 6 runs (80 to 82 atoms): 7 to 12 s each on 16 vCPUs (AMD EPYC).", "HSE06 single point, 6 runs (80 to 82 atoms): 20 to 24 s each on 16 vCPUs (AMD EPYC)."]}